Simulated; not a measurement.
{"film": "amorphous In–Ga–Zn oxide (In:Ga:Zn = 1:3:2)", "defect": "one H in an oxygen vacancy", "series": "Single H atoms in oxygen vacancies in amorphous In–Ga–Zn oxide (In:Ga:Zn = 1:3:2), from site to site", "method": "Plane-wave PAW DFT in our DFT code, at the one k-point (¼, ¼, ¼) and at the film's own fixed lattice. r²SCAN found the structures, with the middle of a smooth cutoff at 330 eV in the searches and then at 540 eV. HSE06, DD-PBE0 and HISS are single points at those structures, at 510 eV. DD-PBE0 has 1/ε∞ = 0.294 of exact exchange, by the film's calculated ε∞, and HISS is a double range-separated hybrid. An even number of electrons was relaxed without spin, and then tested for a lower magnetic state in r²SCAN, but in the hybrids only at saddles with a narrow gap. \"HSE06, relaxed\" is no single point, but has each structure converged again in HSE06. At each charge DFT relaxed starting structures about the site, and for a full shell that stayed there a learned potential proposed more. The lowest form at the site was taken, which needn't be the lowest in the cell. Where hops were searched, it then settled, step by step, into any lower minimum that it reaches with its electrons kept, either over less than 0.2 eV or, if that minimum is no hop away, by a way no higher than its lowest hop. Values are for the settled form unless they say otherwise. Only forms with the H on metal were searched, and a hydroxyl beside trapped electrons may lie lower. Further electrons count as the defect's if a metal within 4.2 Å of the H has a good share of them, so their trap may be a new bond beside it. Some starts at −1 moved metals or an O by 1 to 3 Å to make room for one, and how fast such a form arises is unknown. The learned potential followed up only the first round of those starts, and only where that gave a new or lower form. A hop moves an O or H by over 1.5 Å to another site, or changes what an H is bonded to. It keeps any trapped electrons at every minimum and saddle on its way, and in r²SCAN has a barrier back of at least 0.15 eV. Its barrier is r²SCAN's highest saddle over the start, with no zero-point energy or correction for images. Where it has several, those within 0.1 eV of that one were tested too, and some lower ones, as where its prefactor is large. Its rate adds the waiting time over any of them that lengthens the wait by a quarter or more in some method. An untested one may still be the slowest. A rate is along that one way, and counts no time in any minimum but the start. A hop's end may fall further. A single hop may be undone, so these aren't the activation energies of diffusion. Climbing-image nudged elastic bands (NEBs) ran towards the likeliest neighbouring minima. A saddle was sought at each hump, and any that converged was relaxed down both sides, until saddles, or NEBs with no hump, joined the two ends, or a few rounds had run. The lowest hops found are given, with each sort of end in turn. Rates are from harmonic transition-state theory with quantum modes and no thermal expansion, times Skodje and Truhlar's tunnelling factor for a parabolic barrier. A prefactor is one saddle's rate divided by exp(−barrier/kT), so it includes the zero-point energy, which the barrier leaves out. Every method's rate has r²SCAN's prefactor, in which any other mode within 15 cm⁻¹ of zero counts as 15. The modes are the whole cell's, at the lower cutoff. Structures and charges are r²SCAN's. In, Ga and Zn count as bonded to O within 2.65, 2.35 and 2.5 Å, and to H within 2.45, 2.2 and 2.25. A bond to O is broken or made if it passes that by 0.15 Å on both sides. Coordinates are in Å from the O, the vacant site, the H or the middle of two H.", "film's_making": "The film is modelled by 8 cubic, periodic and stoichiometric cells of 168 atoms, with no surface and no hydrogen of their own. A learned potential cooled each from a melt, at 10 K/ps from 1,900 to 700 K, at no pressure. r²SCAN relaxed the cells to zero pressure, though a cube keeps a shear stress of about 1 GPa, and aged them: it put a vacancy (neutral, and +2) or a proton at each O, or a hydride beside each metal atom, relaxed, undid that and relaxed again, and kept any form that was over 0.04 eV lower with no O–O or metal–metal bond. A wider search can still find lower ones. A sputtered or ALD film isn't made so, and its structure may differ.", "known_errors": "At 34 sites r²SCAN's search was repeated with twice the effort and another seed. Of their 50 lowest barriers, 37 stayed within 0.05 eV. The rest moved by a median of 24%, and three several-fold, mostly as the defect began in another form. At the full cutoff and with opposite finite differences, 12 hops' r²SCAN prefactors moved by 0.08 of a decade (root mean square; 20%), but the harmonic approximation itself wasn't tested. Converged again in cells eight times as large, in r²SCAN at the lower cutoff, 61 barriers moved by 0.10 eV (root mean square; 12% of their mean), and most where the defect rearranges the film widely. Nine more had saddles whose filled level lay over r²SCAN's conduction edge or within 0.3 eV of it, and at least four of those ionised. Even with their electrons kept at the defect, the nine fell by 25% on average (17% in HSE06 at those structures), and two by over 75%. At the same structures, 31 r²SCAN barriers differed in VASP by 0.05 eV (root mean square; 6%). Against the RPA at the same structures, 36 barriers of defects with H were on average 12% lower in r²SCAN, and 7 to 8% in HSE06 and DD-PBE0, while HISS's scattered by 12%. For 24 of bare vacancies, the root mean square difference was 5% in HSE06 and DD-PBE0, 10% in r²SCAN and 14% in HISS.", "lab_check": "We found no measured barrier or rate that is known to be this defect's, so these values are unchecked. Models of films' anneals and transistors' drift that were built on like calculations have missed their tests against measurements.", "cell": {"atoms": "In12 Ga36 Zn24 O96", "side_Å": 12.78, "film's_density_g/cm³": 5.48}, "site": "cell 3, site 156 (Ga3), an O that was chosen at random, apart from its cell's others", "charges": [{"charge": "+1", "start": {"vacant_O_site_in_the_perfect_film": {"its_metals_(and_how_many_O_each_has)": "Ga at 1.86 Å (4 O), Ga at 1.88 Å (4 O), Ga at 1.90 Å (4 O)", "Bader_charge_e": -1.31, "electron's_potential_energy_over_the_mean_at_O_eV": -0.41}, "hydrogen_is": "H on metal", "hydrogen": [{"nearest_O_Å": 2.704, "its_metals": "Ga at 1.65 Å (3 O), Ga at 1.85 Å (3 O)", "Bader_charge_e": -0.46}]}, "search": "36 relaxations at neighbouring places, 25 NEBs and 26 saddles", "hops": [{"hop": "from H on metal to a hydroxyl", "saddles_on_the_way": 1, "H_moves_Å": [1.9], "film's_change": {"furthest_move": "Zn by 0.57 Å", "move_over_0.5_Å": "1 Zn", "bonds_made": "2 Zn–O"}, "saddle": {"its_unstable_mode_moves_most": "H", "hydrogen": [{"nearest_O_Å": 1.396, "next_O_Å": 2.92, "between_those_O_Å": 2.96, "nearest_O's_metals": "Ga at 1.85 Å (4 O), Ga at 1.90 Å (4 O)", "its_metals": "Ga at 1.87 Å (3 O)", "Bader_charge_e": 0.05}], "atoms_within_3.5_Å_of_the_moving_H_xyz": "H 0.00 0.00 0.00; O 1.20 0.62 0.33; Ga -1.81 -0.35 0.30; Ga -0.70 -0.42 -2.17; Ga 1.03 1.75 -1.12; Ga 2.58 -0.65 0.60; O -0.53 2.78 -0.71; O 0.75 0.69 -2.74; O 1.89 -2.27 -0.01; O -2.56 1.27 0.76; O 0.14 -2.16 2.44; O -0.53 -2.16 -2.45; O -2.48 -1.50 1.59; O -3.04 -1.23 -0.89", "imaginary_wavenumber_cm⁻¹": 1200}, "end": {"hydrogen_is": "a hydroxyl", "hydrogen": [{"nearest_O_Å": 0.975, "next_O_Å": 2.85, "between_those_O_Å": 2.76, "nearest_O's_metals": "Ga at 1.94 Å (4 O), Ga at 2.01 Å (4 O)", "Bader_charge_e": 0.57}], "trapped_electrons": {"of_the_highest_filled_level": "Ga with 3 O has 19% (and gains 0.71 e), Ga with 3 O has 15% (and gains 0.54 e)", "closest_of_those_metals": "Ga–Ga at 2.50 Å, against 3.08 in the perfect film"}}, "end_over_the_start_eV": {"r²SCAN": 0.69, "HSE06": 0.72, "DD-PBE0": 0.78, "HISS": 0.97, "HSE06, relaxed": 0.71}, "barrier_eV": {"r²SCAN": 1.33, "HSE06": 1.42, "DD-PBE0": 1.5, "HISS": 1.73, "HSE06, relaxed": 1.42}, "barrier's_range_across_methods": {"eV": 0.39, "percent_of_their_mean": 27}, "repeats": [{"method": "r²SCAN in VASP 6.6.1, with its usual PAW potentials (In_d, Ga_d, Zn, O and H), at 600 eV and at the same k-point and structures. Where a filled level lies within 0.5 eV of the conduction edge, the lower of a singlet and a triplet is taken. A charged cell's PBEsol start warns of BRMIX, as it begins from neutral atoms.", "barrier_eV": 1.27}], "zero-point_change_eV": -0.12, "rates": {"100 °C": {"prefactor_THz": 690.0, "log10_of_the_rate_per_second": {"r²SCAN": -3.2, "HSE06": -4.3, "DD-PBE0": -5.4, "HISS": -8.5, "HSE06, relaxed": -4.3}, "range_in_decades": 5.3, "H's_rate_over_D's": 3.7}, "250 °C": {"prefactor_THz": 200.0, "log10_of_the_rate_per_second": {"r²SCAN": 1.4, "HSE06": 0.6, "DD-PBE0": -0.1, "HISS": -2.3, "HSE06, relaxed": 0.6}, "range_in_decades": 3.8, "H's_rate_over_D's": 2.2}, "400 °C": {"prefactor_THz": 120.0, "log10_of_the_rate_per_second": {"r²SCAN": 4.1, "HSE06": 3.5, "DD-PBE0": 2.9, "HISS": 1.1, "HSE06, relaxed": 3.5}, "range_in_decades": 2.9, "H's_rate_over_D's": 1.8}}}, {"hop": "from H on metal to a hydroxyl", "saddles_on_the_way": 2, "H_moves_Å": [2.85], "film's_change": {"furthest_move": "Zn by 0.77 Å", "move_over_0.5_Å": "1 Zn, 1 Ga and 2 O", "bonds_broken": "1 Ga–O and 2 Zn–O", "bonds_made": "1 Ga–O and 2 Zn–O"}, "saddle": {"its_unstable_mode_moves_most": "H", "hydrogen": [{"nearest_O_Å": 1.271, "next_O_Å": 2.46, "between_those_O_Å": 2.9, "nearest_O's_metals": "Ga at 1.90 Å (5 O), Ga at 1.92 Å (4 O), Zn at 2.26 Å (5 O)", "Bader_charge_e": 0.19}], "atoms_within_3.5_Å_of_the_moving_H_xyz": "H 0.00 0.00 0.00; O 0.37 -0.86 0.86; Ga -1.37 0.85 -0.77; O -2.42 -0.32 0.30; Ga 1.21 0.20 2.19; Ga 1.50 -2.10 -0.08; Zn -1.62 -0.85 1.94; O 2.21 -1.04 -1.45; O 2.02 2.07 -0.78; O 2.87 0.03 1.11; Ga 3.00 0.47 -0.67; O -0.60 0.62 3.02; O -2.01 0.30 -2.52; O -2.32 2.43 -0.52", "imaginary_wavenumber_cm⁻¹": 1219}, "end": {"hydrogen_is": "a hydroxyl", "hydrogen": [{"nearest_O_Å": 0.995, "next_O_Å": 1.62, "between_those_O_Å": 2.6, "nearest_O's_metals": "Ga at 1.92 Å (5 O), Ga at 2.00 Å (5 O)", "Bader_charge_e": 0.63}], "trapped_electrons": {"of_the_highest_filled_level": "Ga with 3 O has 22% (and gains 0.74 e), Ga with 3 O has 14% (and gains 0.50 e)", "closest_of_those_metals": "Ga–Ga at 2.46 Å, against 3.08 in the perfect film"}}, "end_over_the_start_eV": {"r²SCAN": -0.01, "HSE06": 0.02, "DD-PBE0": 0.09, "HISS": 0.24, "HSE06, relaxed": 0.03}, "barrier_eV": {"r²SCAN": 1.35, "HSE06": 1.45, "DD-PBE0": 1.52, "HISS": 1.66, "HSE06, relaxed": 1.44}, "barrier's_range_across_methods": {"eV": 0.31, "percent_of_their_mean": 21}, "zero-point_change_eV": -0.09, "rates": {"100 °C": {"prefactor_THz": 2300.0, "log10_of_the_rate_per_second": {"r²SCAN": -2.9, "HSE06": -4.2, "DD-PBE0": -5.2, "HISS": -7.0, "HSE06, relaxed": -4.1}, "range_in_decades": 4.2, "H's_rate_over_D's": 3.6}, "250 °C": {"prefactor_THz": 810.0, "log10_of_the_rate_per_second": {"r²SCAN": 1.9, "HSE06": 1.0, "DD-PBE0": 0.2, "HISS": -1.1, "HSE06, relaxed": 1.0}, "range_in_decades": 3.0, "H's_rate_over_D's": 2.1}, "400 °C": {"prefactor_THz": 550.0, "log10_of_the_rate_per_second": {"r²SCAN": 4.6, "HSE06": 3.9, "DD-PBE0": 3.3, "HISS": 2.3, "HSE06, relaxed": 3.9}, "range_in_decades": 2.3, "H's_rate_over_D's": 1.8}}}, {"hop": "H moves among the metals", "saddles_on_the_way": 2, "H_moves_Å": [2.78], "film's_change": {"furthest_move": "O by 1.04 Å", "move_over_0.5_Å": "2 O", "bonds_broken": "1 Ga–O", "bonds_made": "2 Ga–O and 1 Zn–O"}, "saddle": {"its_unstable_mode_moves_most": "H", "hydrogen": [{"nearest_O_Å": 2.46, "its_metals": "Zn at 1.83 Å (4 O), Ga at 1.98 Å (4 O)", "Bader_charge_e": -0.47}], "atoms_within_3.5_Å_of_the_moving_H_xyz": "H 0.00 0.00 0.00; Zn -0.61 -0.89 -1.48; Ga 1.55 -0.72 1.02; Ga -1.30 1.86 0.34; O 0.76 0.41 2.30; O 2.57 0.32 -0.22; O -1.56 1.53 -1.43; O -2.05 0.86 1.62; O 0.50 -2.49 -1.08; O 0.33 0.11 -2.82; O -2.60 -1.28 -0.29; O 0.85 -2.40 1.70; Ga -0.09 1.82 -2.77; Zn -1.03 0.42 3.22", "imaginary_wavenumber_cm⁻¹": 279}, "end": {"hydrogen_is": "H on metal", "hydrogen": [{"nearest_O_Å": 2.549, "its_metals": "Ga at 1.64 Å (4 O), Zn at 1.79 Å (4 O)", "Bader_charge_e": -0.44}]}, "end_over_the_start_eV": {"r²SCAN": 1.43, "HSE06": 1.48, "DD-PBE0": 1.49, "HISS": 1.52, "HSE06, relaxed": 1.49}, "barrier_eV": {"r²SCAN": 1.74, "HSE06": 1.79, "DD-PBE0": 1.82, "HISS": 1.92, "HSE06, relaxed": 1.79}, "barrier's_range_across_methods": {"eV": 0.19, "percent_of_their_mean": 10}, "zero-point_change_eV": -0.08, "rates": {"100 °C": {"prefactor_THz": 830.0, "log10_of_the_rate_per_second": {"r²SCAN": -8.5, "HSE06": -9.3, "DD-PBE0": -9.7, "HISS": -11.1, "HSE06, relaxed": -9.3}, "range_in_decades": 2.5, "H's_rate_over_D's": 1.7}, "250 °C": {"prefactor_THz": 560.0, "log10_of_the_rate_per_second": {"r²SCAN": -2.0, "HSE06": -2.5, "DD-PBE0": -2.8, "HISS": -3.8, "HSE06, relaxed": -2.5}, "range_in_decades": 1.8, "H's_rate_over_D's": 1.4}, "400 °C": {"prefactor_THz": 470.0, "log10_of_the_rate_per_second": {"r²SCAN": 1.7, "HSE06": 1.3, "DD-PBE0": 1.0, "HISS": 0.3, "HSE06, relaxed": 1.2}, "range_in_decades": 1.4, "H's_rate_over_D's": 1.3}}}]}], "note_on_the_runs": "A run of rough relaxations has up to four, with the time of all and the steps of the longest.", "run_times": ["rough r²SCAN relaxations of a search, in our DFT code, 9 runs (168 atoms): 349 to 687 s each on 8 vCPUs (AMD EPYC).", "rough r²SCAN bands, with their saddles and descents, in our DFT code, 25 runs (168 atoms): 180 to 1,768 s each on 8 vCPUs (AMD EPYC, Intel Xeon).", "r²SCAN saddle search and single point, in our DFT code, 3 runs (168 atoms): 287 to 396 s each on 8 vCPUs (AMD EPYC, Intel Xeon).", "single points in HSE06, DD-PBE0, HISS, with the search for lower states, in our DFT code, 6 runs (168 atoms): 37 to 114 s each on one H200.", "HSE06 saddle search and single point, in our DFT code, 3 runs (168 atoms): 27 to 31 s each on one H200.", "r²SCAN relaxation and single point, in our DFT code, 3 runs (168 atoms): 197 to 314 s each on 8 vCPUs (AMD EPYC).", "HSE06 relaxation and single point, in our DFT code, 3 runs (168 atoms): 21 to 26 s each on one H200.", "the whole cell's rough r²SCAN force constants, by finite differences, in our DFT code, 4 runs (168 atoms): 160 to 182 s each on one H200."]}